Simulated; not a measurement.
{"material": "R-3m KNdS₂(10-14) on P-3m1 CaMg₂As₂(10-11)", "family": "junctions of semiconductors and insulators", "design": {"substrate": "CaMg2As2", "film": "KNdS2", "fit": 1}, "method": "One abrupt interface between two stoichiometric slabs in vacuum, at 0 K, with the film strained to the substrate. Indices are on the axes of each space group's standard setting. Each crystal was relaxed beforehand in r²SCAN+rVV10 in VASP. The learned potential PET-MAD ranked its faces and endings, and with D3 chose the arrangement, and but for magnetic metals and some other magnets set the film's thinning and inner displacements and each slab's far face, which DFT holds as they are. r²SCAN+rVV10 in our DFT code (PAW, 480 eV, dipole correction) relaxed up to 6 Å on each side of the interface, and the same atoms of each slab alone, for up to three pairs of endings. The values are those of the pair with the highest work of separation less the cost of its two cuts, which is the potential's less what the bare slabs gain in DFT. Band edges are those of the unstrained bulk crystals in HSE06, plus any spin–orbit shift from r²SCAN in VASP, lined up by the atoms' potentials in each slab's middle, and followed to the interface along any field there.", "check_against_measurements": {"summary": "The valence offsets were compared with published measurements on 103 pairs, whatever face was measured, and the conduction offsets on 40, many of them derived from measured gaps. They were 0.91 and 0.93 eV off (root mean square). Half of the valence offsets were within 0.38 eV, but 19 missed by over 1 eV, and the worst by 3.9 eV. Sorted afterwards, those with a face that is said to be made neutral by a partly filled plane, or with a warning of a field, did no better than predicting no change, and those with a gap of over 6 eV were about 1.2 eV off. The work and the dipole are unchecked. About a fifth of the library was added after this comparison: most of its magnets, ordered alloys and semimetals, every crystal of over 24 atoms, and those with Pr, Nd or a noble gas.", "properties": {"valence offset": {"bar": "missed, with a mean error in a change of 0.92 eV, against a bar of 0.35 and 1.76 for predicting no change", "least_change_taken_as_resolved": "0.95 eV"}, "conduction offset": {"bar": "missed, with a mean error in a change of 0.70 eV, against a bar of 0.35 and 1.42 for predicting no change", "least_change_taken_as_resolved": "0.95 eV"}}}, "warnings": ["The 4f electrons of Nd are held in the core, as for a trivalent atom, by pslibrary's PAW files with an added f projector that was set by agreement with VASP.", "In real KNdS₂, 4f levels can lie inside this gap, which may then be narrower, and neither code has them.", "Nothing tests how far the two crystals would react in time, or whether this interface could be grown. Other faces, endings or oxygen contents can give very different values."], "substrate": {"formula": "CaMg2As2", "space_group": "P-3m1", "lattice_lengths_A": [4.335, 4.335, 7.099], "face": "(10-11)", "cells_in_the_ending": 1, "outer_planes_before_relaxing": "Mg, CaAs at 0.9 Å, As at 1.3 Å, Mg at 2.0 Å", "on_the_relaxed_bare_face": "each element's outermost atom lies at a depth of 0.0 Å for Mg, 0.4 Å for As and 0.8 Å for Ca", "hse06_gap_eV": 1.84, "r2scan_rvv10_gap_without_spin_orbit_coupling_eV": 1.64, "spin_orbit_coupling_included": true, "bare_ionisation_energy_eV": 4.03, "bare_electron_affinity_eV": 2.19}, "film": {"formula": "KNdS2", "space_group": "R-3m", "lattice_lengths_A": [4.172, 4.172, 21.868], "face": "(10-14)", "cells_in_the_ending": 1, "outer_planes_before_relaxing": "KNdS, S at 0.3 Å", "on_the_relaxed_bare_face": "each element's outermost atom lies at a depth of 0.0 Å for K, 0.0 Å for S and 0.4 Å for Nd", "note": "The lattice lengths are the unstrained crystal's, and the bare levels the strained film's.", "hse06_gap_eV": 3.07, "r2scan_rvv10_gap_without_spin_orbit_coupling_eV": 2.53, "spin_orbit_coupling_included": true, "bare_ionisation_energy_eV": 5.31, "bare_electron_affinity_eV": 2.24}, "fit": "4 cells of KNdS₂(10-14) on 4 of CaMg₂As₂(10-11), with [20-2-1] along [1-210], in 139.3 Å² and 216 atoms; the film is strained by −0.8% and −3.8% in the plane and +1.2% along its normal", "values": {"valence_offset_eV": -1.81, "conduction_offset_eV": -0.58, "work_of_separation_J_per_m2": 0.81, "shortest_distance_across_A": 2.47, "interface_dipole_eV": -0.53, "alignment": "staggered (type II), with the lower conduction edge in KNdS₂ and the higher valence edge in CaMg₂As₂"}, "standard_errors": {}, "definitions": {"valence_offset_eV": "The film's valence edge less the substrate's.", "conduction_offset_eV": "The film's conduction edge less the substrate's.", "work_of_separation_J_per_m2": "The energy to part the interface into two relaxed slabs, with the film still strained.", "shortest_distance_across_A": "The shortest distance between an atom of the substrate and one of the film.", "interface_dipole_eV": "How far joining raises the film's levels against the substrate's, from where a common vacuum level puts them."}, "search": ["the learned potential PET-MAD, with D3's dispersion, relaxed 32 placings, and has a work of separation of 0.84 J/m² for this one", "CaMg₂As₂ ends, before relaxing and in one cell of its face, in Mg, CaAs at 0.9 Å, As at 1.3 Å, Mg at 2.0 Å", "KNdS₂ ends, before relaxing and in one cell of its face, in KNdS, S at 0.3 Å", "the potential has no spin, and was given La in place of Nd"], "other_endings": [], "bonding": "shortest distance across 2.47 Å (S–Mg, the film's atom first); contacts within 1.17 times their covalent radii and 0.7 Å of both atoms' shortest: S–Mg 2.9 per nm² at 2.47–2.56 Å, S–Ca 2.2 per nm² at 2.89–3.26 Å, Nd–As 2.9 per nm² at 3.08–3.30 Å, K–As 2.9 per nm² at 3.26–3.52 Å, K–Ca 0.7 per nm² at 3.97 Å", "structure": {"cell_A": [[-8.671, 0.0, 0.0], [0.0, -16.062, 0.0], [0.0, 0.0, 50.4]], "symbols": "Mg As Ca As Mg Mg As Ca As Mg Mg As Ca As Mg Mg As Ca As Mg Mg As Ca As Mg Mg As Ca As Mg Mg As Ca As Mg Mg As Ca As Mg Mg As Ca As Mg Mg As Ca As Mg Mg As Ca As Mg Mg As Ca As Mg Mg As Ca As Mg Mg As Ca As Mg Mg As Ca As Mg Mg As Ca As Mg Mg As Ca As Mg Mg As Ca As Mg Mg As Ca As Mg Mg As Ca As Mg Mg As Ca As Mg Mg As Ca As Mg Mg As Ca As Mg Mg As Ca As Mg S K Nd S S K Nd S S K Nd S S K Nd S S K Nd S S K Nd S S K Nd S S K Nd S S K Nd S S K Nd S S K Nd S S K Nd S S K Nd S S K Nd S S K Nd S S K Nd S S K Nd S S K Nd S S K Nd S S K Nd S S K Nd S S K Nd S S K Nd S S K Nd S", "substrate_atoms": 120, "positions_from_the_learned_potential_A": [[-4.34, -4.22, 7.14], [-6.5, -2.89, 7.57], [-4.34, -0.7, 7.94], [-4.34, -6.64, 8.12], [-6.5, -5.38, 8.94], [-6.5, -2.49, 10.19], [-4.34, -1.15, 10.92], [-4.34, -7.01, 11.2], [-6.5, -4.87, 11.51], [-4.34, -3.55, 12.2], [-4.34, -0.7, 13.52], [-4.34, -7.42, 14.25], [-6.5, -5.27, 14.52], [-4.34, -3.11, 14.8], [-6.5, -1.8, 15.52], [-4.34, -6.98, 16.84], [-6.5, -5.67, 17.57], [-4.34, -3.51, 17.84], [-6.5, -1.35, 18.11], [-4.34, -0.04, 18.84], [-6.5, -5.22, 20.16], [-4.34, -3.91, 20.86], [-6.5, -1.75, 21.17], [-6.56, -7.63, 21.43], [-4.41, -6.31, 22.13], [-4.4, -3.39, 23.42], [-6.49, -2.15, 24.28], [-6.77, -8.0, 24.47], [-4.6, -5.87, 24.7], [-6.87, -4.55, 25.26], [-0.0, -4.22, 7.14], [-2.17, -2.89, 7.57], [-0.0, -0.7, 7.94], [-0.0, -6.64, 8.12], [-2.17, -5.38, 8.94], [-2.17, -2.49, 10.19], [-0.0, -1.15, 10.92], [-0.0, -7.01, 11.2], [-2.17, -4.87, 11.51], [-8.67, -3.55, 12.2], [-0.0, -0.7, 13.52], [-8.67, -7.42, 14.25], [-2.17, -5.27, 14.52], [-0.0, -3.11, 14.8], [-2.17, -1.8, 15.52], [-0.0, -6.98, 16.84], [-2.17, -5.67, 17.57], [-8.67, -3.51, 17.84], [-2.17, -1.35, 18.11], [-8.67, -0.04, 18.84], [-2.17, -5.22, 20.16], [-0.0, -3.89, 20.84], [-2.17, -1.75, 21.16], [-2.23, -7.64, 21.43], [-0.08, -6.3, 22.11], [-0.15, -3.41, 23.41], [-2.21, -2.13, 24.28], [-2.33, -8.03, 24.45], [-0.33, -5.84, 24.65], [-2.47, -4.5, 25.42], [-2.17, -12.25, 7.14], [-4.34, -10.92, 7.57], [-2.17, -8.73, 7.94], [-2.17, -14.67, 8.12], [-4.34, -13.41, 8.94], [-4.34, -10.52, 10.19], [-2.17, -9.19, 10.92], [-2.17, -15.05, 11.2], [-4.34, -12.9, 11.51], [-2.17, -11.58, 12.2], [-2.17, -8.73, 13.52], [-2.17, -15.46, 14.25], [-4.34, -13.3, 14.52], [-2.17, -11.14, 14.8], [-4.34, -9.83, 15.52], [-2.17, -15.01, 16.84], [-4.34, -13.7, 17.57], [-2.17, -11.54, 17.84], [-4.34, -9.38, 18.11], [-2.17, -8.07, 18.84], [-4.34, -13.25, 20.16], [-2.17, -11.93, 20.84], [-4.34, -9.78, 21.16], [-4.28, -15.66, 21.44], [-2.08, -14.34, 22.13], [-2.05, -11.46, 23.41], [-4.32, -10.17, 24.36], [-4.07, -16.01, 24.48], [-1.86, -13.89, 24.68], [-3.97, -12.59, 25.34], [-6.5, -12.25, 7.14], [-0.0, -10.92, 7.57], [-6.5, -8.73, 7.94], [-6.5, -14.67, 8.12], [-0.0, -13.41, 8.94], [-0.0, -10.52, 10.19], [-6.5, -9.19, 10.92], [-6.5, -15.05, 11.2], [-0.0, -12.9, 11.51], [-6.5, -11.58, 12.2], [-6.5, -8.73, 13.52], [-6.5, -15.46, 14.25], [-8.67, -13.3, 14.52], [-6.5, -11.14, 14.8], [-8.67, -9.83, 15.52], [-6.5, -15.01, 16.84], [-8.67, -13.7, 17.57], [-6.5, -11.54, 17.84], [-0.0, -9.38, 18.11], [-6.5, -8.07, 18.84], [-0.0, -13.25, 20.16], [-6.49, -11.94, 20.86], [-0.0, -9.79, 21.16], [-8.61, -15.67, 21.45], [-6.43, -14.35, 22.14], [-6.41, -11.42, 23.42], [-8.65, -10.17, 24.2], [-8.45, -0.02, 24.6], [-6.21, -13.88, 24.71], [-8.37, -12.51, 25.39], [-1.92, -14.28, 43.26], [-8.24, -12.27, 43.18], [-3.8, -12.27, 42.98], [-5.85, -14.28, 42.92], [-3.94, -12.27, 40.15], [-1.61, -14.27, 40.03], [-5.98, -14.28, 40.04], [-7.97, -12.27, 39.85], [-6.02, -14.3, 37.1], [-3.7, -12.25, 36.91], [-8.03, -12.25, 36.91], [-1.37, -14.22, 36.73], [-8.0, -12.3, 34.05], [-5.67, -14.26, 33.86], [-1.34, -14.26, 33.86], [-3.34, -12.21, 33.67], [-1.42, -14.25, 30.96], [-7.74, -12.21, 30.87], [-3.42, -12.23, 30.76], [-5.45, -14.24, 30.67], [-3.6, -12.33, 27.83], [-1.27, -14.29, 27.88], [-5.8, -14.25, 27.79], [-7.63, -12.15, 27.76], [-1.92, -10.26, 43.26], [-8.24, -8.26, 43.18], [-3.8, -8.25, 42.98], [-5.85, -10.26, 42.92], [-3.94, -8.25, 40.15], [-1.61, -10.26, 40.03], [-5.98, -10.26, 40.04], [-7.97, -8.25, 39.85], [-6.02, -10.29, 37.1], [-3.7, -8.24, 36.91], [-8.03, -8.24, 36.91], [-1.37, -10.2, 36.73], [-8.0, -8.28, 34.05], [-5.67, -10.25, 33.86], [-1.34, -10.24, 33.86], [-3.34, -8.2, 33.67], [-1.39, -10.25, 30.92], [-7.7, -8.23, 30.71], [-3.36, -8.24, 30.76], [-5.38, -10.22, 30.49], [-3.31, -8.25, 27.83], [-1.11, -10.18, 27.54], [-5.44, -10.22, 27.52], [-7.23, -8.16, 27.34], [-1.92, -6.24, 43.26], [-8.24, -4.24, 43.18], [-3.8, -4.24, 42.98], [-5.85, -6.25, 42.92], [-3.94, -4.24, 40.15], [-1.61, -6.24, 40.03], [-5.98, -6.24, 40.04], [-7.97, -4.24, 39.85], [-6.02, -6.27, 37.1], [-3.7, -4.22, 36.91], [-8.03, -4.22, 36.91], [-1.37, -6.19, 36.73], [-8.0, -4.26, 34.05], [-5.67, -6.23, 33.86], [-1.34, -6.23, 33.86], [-3.34, -4.18, 33.67], [-1.36, -6.21, 30.97], [-7.69, -4.2, 30.81], [-3.37, -4.19, 30.77], [-5.35, -6.21, 30.62], [-3.27, -4.16, 27.83], [-0.88, -6.29, 27.91], [-5.24, -6.23, 27.73], [-7.29, -4.27, 27.7], [-1.92, -2.23, 43.26], [-8.24, -0.22, 43.18], [-3.8, -0.22, 42.98], [-5.85, -2.23, 42.92], [-3.94, -0.22, 40.15], [-1.61, -2.23, 40.03], [-5.98, -2.23, 40.04], [-7.97, -0.22, 39.85], [-6.02, -2.26, 37.1], [-3.7, -0.21, 36.91], [-8.03, -0.2, 36.91], [-1.37, -2.17, 36.73], [-8.0, -0.25, 34.05], [-5.67, -2.21, 33.86], [-1.34, -2.21, 33.86], [-3.34, -0.16, 33.67], [-1.4, -2.17, 30.93], [-7.75, -0.22, 30.78], [-3.44, -0.19, 30.72], [-5.39, -2.2, 30.46], [-3.65, -0.1, 27.69], [-1.13, -2.16, 27.66], [-5.52, -2.17, 27.47], [-7.62, -0.23, 27.5]], "relaxed_positions_A": [[-4.34, -4.22, 7.14], [-6.5, -2.89, 7.57], [-4.34, -0.7, 7.94], [-4.34, -6.64, 8.12], [-6.5, -5.38, 8.94], [-6.5, -2.49, 10.19], [-4.34, -1.15, 10.92], [-4.34, -7.01, 11.2], [-6.5, -4.87, 11.51], [-4.34, -3.55, 12.2], [-4.34, -0.7, 13.52], [-4.34, -7.42, 14.25], [-6.5, -5.27, 14.52], [-4.34, -3.11, 14.8], [-6.5, -1.8, 15.52], [-4.34, -6.98, 16.84], [-6.5, -5.67, 17.57], [-4.34, -3.51, 17.84], [-6.5, -1.35, 18.11], [-4.34, -0.04, 18.84], [-6.5, -5.22, 20.16], [-4.34, -3.91, 20.88], [-6.49, -1.75, 21.18], [-6.56, -7.63, 21.44], [-4.41, -6.31, 22.14], [-4.38, -3.4, 23.45], [-6.46, -2.14, 24.35], [-6.75, -8.01, 24.49], [-4.59, -5.88, 24.74], [-6.85, -4.56, 25.3], [-0.0, -4.22, 7.14], [-2.17, -2.89, 7.57], [-0.0, -0.7, 7.94], [-0.0, -6.64, 8.12], [-2.17, -5.38, 8.94], [-2.17, -2.49, 10.19], [-0.0, -1.15, 10.92], [-0.0, -7.01, 11.2], [-2.17, -4.87, 11.51], [-8.67, -3.55, 12.2], [0.0, -0.7, 13.52], [-8.67, -7.42, 14.25], [-2.17, -5.27, 14.52], [0.0, -3.11, 14.8], [-2.17, -1.8, 15.52], [0.0, -6.98, 16.84], [-2.17, -5.67, 17.57], [-8.67, -3.51, 17.84], [-2.17, -1.35, 18.11], [-8.67, -0.04, 18.84], [-2.17, -5.22, 20.16], [0.0, -3.89, 20.86], [-2.16, -1.75, 21.18], [-2.23, -7.64, 21.43], [-0.08, -6.3, 22.12], [-0.13, -3.41, 23.44], [-2.19, -2.12, 24.3], [-2.31, -8.03, 24.44], [-0.32, -5.84, 24.66], [-2.47, -4.48, 25.45], [-2.17, -12.25, 7.14], [-4.34, -10.92, 7.57], [-2.17, -8.73, 7.94], [-2.17, -14.67, 8.12], [-4.34, -13.41, 8.94], [-4.34, -10.52, 10.19], [-2.17, -9.19, 10.92], [-2.17, -15.05, 11.2], [-4.34, -12.9, 11.51], [-2.17, -11.58, 12.2], [-2.17, -8.73, 13.52], [-2.17, -15.46, 14.25], [-4.34, -13.3, 14.52], [-2.17, -11.14, 14.8], [-4.34, -9.83, 15.52], [-2.17, -15.01, 16.84], [-4.34, -13.7, 17.57], [-2.17, -11.54, 17.84], [-4.34, -9.38, 18.11], [-2.17, -8.07, 18.84], [-4.34, -13.25, 20.16], [-2.17, -11.93, 20.86], [-4.35, -9.78, 21.16], [-4.27, -15.66, 21.44], [-2.08, -14.34, 22.14], [-2.05, -11.47, 23.44], [-4.33, -10.17, 24.43], [-4.09, -16.02, 24.48], [-1.85, -13.88, 24.7], [-3.97, -12.59, 25.37], [-6.5, -12.25, 7.14], [-0.0, -10.92, 7.57], [-6.5, -8.73, 7.94], [-6.5, -14.67, 8.12], [-0.0, -13.41, 8.94], [-0.0, -10.52, 10.19], [-6.5, -9.19, 10.92], [-6.5, -15.05, 11.2], [-0.0, -12.9, 11.51], [-6.5, -11.58, 12.2], [-6.5, -8.73, 13.52], [-6.5, -15.46, 14.25], [-8.67, -13.3, 14.52], [-6.5, -11.14, 14.8], [-8.67, -9.83, 15.52], [-6.5, -15.01, 16.84], [-8.67, -13.7, 17.57], [-6.5, -11.54, 17.84], [0.0, -9.38, 18.11], [-6.5, -8.07, 18.84], [0.0, -13.25, 20.16], [-6.49, -11.94, 20.88], [-0.0, -9.79, 21.17], [-8.6, -15.67, 21.45], [-6.43, -14.35, 22.15], [-6.4, -11.43, 23.46], [-8.66, -10.17, 24.22], [-8.44, -0.01, 24.6], [-6.2, -13.89, 24.73], [-8.35, -12.5, 25.42], [-2.06, -14.27, 43.16], [-8.38, -12.27, 43.08], [-3.94, -12.26, 42.88], [-5.98, -14.27, 42.82], [-4.08, -12.26, 40.05], [-1.75, -14.27, 39.93], [-6.12, -14.27, 39.94], [-8.11, -12.26, 39.75], [-6.16, -14.3, 37.0], [-3.83, -12.25, 36.82], [-8.17, -12.25, 36.82], [-1.5, -14.21, 36.63], [-8.14, -12.29, 33.95], [-5.81, -14.26, 33.76], [-1.48, -14.25, 33.77], [-3.48, -12.21, 33.58], [-1.52, -14.25, 30.93], [-7.79, -12.2, 30.82], [-3.49, -12.23, 30.73], [-5.47, -14.24, 30.62], [-3.61, -12.34, 27.85], [-1.27, -14.3, 27.87], [-5.78, -14.25, 27.79], [-7.56, -12.13, 27.76], [-2.06, -10.25, 43.16], [-8.38, -8.25, 43.08], [-3.94, -8.25, 42.88], [-5.98, -10.26, 42.82], [-4.08, -8.25, 40.05], [-1.75, -10.25, 39.93], [-6.12, -10.25, 39.94], [-8.11, -8.25, 39.75], [-6.16, -10.28, 37.0], [-3.83, -8.23, 36.82], [-8.17, -8.23, 36.82], [-1.5, -10.2, 36.63], [-8.14, -8.27, 33.95], [-5.81, -10.24, 33.76], [-1.48, -10.24, 33.77], [-3.48, -8.19, 33.58], [-1.48, -10.25, 30.9], [-7.74, -8.24, 30.66], [-3.41, -8.23, 30.73], [-5.39, -10.21, 30.46], [-3.31, -8.25, 27.87], [-1.09, -10.17, 27.56], [-5.39, -10.19, 27.56], [-7.17, -8.16, 27.35], [-2.06, -6.24, 43.16], [-8.38, -4.23, 43.08], [-3.94, -4.23, 42.88], [-5.98, -6.24, 42.82], [-4.08, -4.23, 40.05], [-1.75, -6.24, 39.93], [-6.12, -6.24, 39.94], [-8.11, -4.23, 39.75], [-6.16, -6.27, 37.0], [-3.83, -4.22, 36.82], [-8.17, -4.22, 36.82], [-1.5, -6.18, 36.63], [-8.14, -4.26, 33.95], [-5.81, -6.22, 33.76], [-1.48, -6.22, 33.77], [-3.48, -4.18, 33.58], [-1.45, -6.2, 30.94], [-7.74, -4.19, 30.78], [-3.43, -4.18, 30.73], [-5.35, -6.21, 30.56], [-3.3, -4.14, 27.85], [-0.86, -6.29, 27.89], [-5.21, -6.23, 27.73], [-7.25, -4.29, 27.72], [-2.06, -2.22, 43.16], [-8.38, -0.22, 43.08], [-3.94, -0.22, 42.88], [-5.98, -2.23, 42.82], [-4.08, -0.22, 40.05], [-1.75, -2.22, 39.93], [-6.12, -2.22, 39.94], [-8.11, -0.22, 39.75], [-6.16, -2.25, 37.0], [-3.83, -0.2, 36.82], [-8.17, -0.2, 36.82], [-1.5, -2.17, 36.63], [-8.14, -0.24, 33.95], [-5.81, -2.21, 33.76], [-1.48, -2.21, 33.77], [-3.48, -0.16, 33.58], [-1.49, -2.16, 30.9], [-7.8, -0.22, 30.76], [-3.5, -0.19, 30.68], [-5.41, -2.2, 30.44], [-3.69, -0.11, 27.72], [-1.13, -2.15, 27.65], [-5.55, -2.15, 27.51], [-7.59, -0.22, 27.54]], "largest_force_eV_per_A": 0.04}, "run_times": ["structure search with the learned potential PET-MAD and D3 (216 atoms): 218 s on 16 vCPUs (Intel Xeon).", "r²SCAN+rVV10 potentials and edges of a bulk crystal in our DFT code, 2 runs (4 to 5 atoms): 8 s each on 16 vCPUs (AMD EPYC, Intel Xeon).", "HSE06 band edges of a bulk crystal in our DFT code (5 atoms): 8 s on 16 vCPUs (AMD EPYC).", "HSE06 band edges of a bulk crystal in our DFT code (4 atoms): 13 s on 16 vCPUs (AMD EPYC).", "r²SCAN+rVV10 relaxation of a slab in our DFT code, 3 runs (96 to 216 atoms): 157 to 1,034 s each on 16 vCPUs (AMD EPYC).", "r²SCAN+rVV10 single point of a slab in our DFT code, 3 runs (96 to 216 atoms): 125 to 679 s each on 16 vCPUs (AMD EPYC)."]}